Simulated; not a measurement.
{"formula": "FrH", "space_group": "Pm-3m", "property": "effective masses", "method": {"name": "r²SCAN+rVV10 without spin–orbit coupling or phonons, as the bare bands' conductivity masses, averaged over each edge's carriers at 300 K", "program": "The DFT code and BoltzTraP2 26.3.1", "known_error": "In our tests against HSE06 with spin–orbit coupling, r²SCAN's mean masses were 8% off for the electrons of 12 semiconductors and 13% off for the holes of nine, which were mostly too light."}, "notes": ["The distance to the next band is the least at one k-point, among the states within 0.1 eV of the edge.", "Spin–orbit coupling on its heavy atoms can change the masses markedly.", "The remaining notes are on the crystal's structure and ground state.", "Nearly all the compounds of Fr from which the hull is built are copies of like elements' compounds, so a missing competing phase is likelier than usual.", "The gap in r²SCAN+rVV10 is typically 20 to 30% too narrow, by our tests."], "structure": {"cell": {"a": 3.884}, "sites": [["Fr", "1a", 0, 0, 0], ["H", "1b", 0.5, 0.5, 0.5]], "relaxed_in": "r²SCAN+rVV10", "starting_structure": "a guess, made by putting other elements into another crystal's structure, with its cell estimated from like compounds, by learned potentials and a fit to DFT's volumes"}, "values": {"electron_mass_mₑ": 0.31, "electron_density_of_states_mass_mₑ": 0.64, "effective_density_of_conduction_states_at_300_K_per_cm3": 1.3e+19, "conduction_bottom_at": "X", "distance_to_the_next_conduction_band_eV": 2.01, "hole_mass_mₑ": 0.69, "hole_density_of_states_mass_mₑ": 1.5, "effective_density_of_valence_states_at_300_K_per_cm3": 4.7e+19, "valence_top_at": "X", "distance_to_the_next_valence_band_eV": "over 3"}, "ground_state": {"method": "r²SCAN+rVV10", "program": "dft", "energy_above_hull_meV_per_atom": 10, "magnetic_order": "none"}, "notes_on_the_results": {"notes": ["Holes, whose edge lies at X: 0.69 mₑ in all directions. Their density-of-states mass, with all bands and valleys, is 1.53 mₑ. At the edge's own wavevector, the next band lies 6.63 eV lower. Among the states within 0.1 eV of the edge, that vertical distance falls to about 6.51 eV.", "The remaining notes are on the crystal's structure and ground state.", "The crystal lies 10 meV per atom above another structure of this formula, one built by analogy with a form of CsH, in space group Fm-3m."]}, "run_times": {"this_property": ["r²SCAN+rVV10 single point with band energies, 6 runs (2 atoms, 256 k-points): from 3 s (bands at 93 k-points) to 12 s (bands at 320 k-points) on 4 vCPUs (Intel Xeon), summing to 37 s.", "BoltzTraP2, band interpolation and Boltzmann transport (2 atoms, 4 bands, 284 irreducible k-points): 19 s on 4 vCPUs (AMD EPYC).", "Together these used 3.7 vCPU-minutes."]}}